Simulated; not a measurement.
{"material": "Fm-3m Pt(111) on Cc Cu₂SiS₃(010)", "family": "metals on semiconductors and insulators", "design": {"substrate": "Cu2SiS3", "film": "Pt", "fit": 1}, "method": "One abrupt interface between two stoichiometric slabs in vacuum, at 0 K, with the film strained to the substrate. Indices are on the axes of each space group's standard setting. Each crystal was relaxed beforehand in r²SCAN+rVV10 in VASP. The learned potential PET-MAD ranked its faces and endings, and with D3 chose the arrangement, and but for magnetic metals and some other magnets set the film's thinning and inner displacements and each slab's far face, which DFT holds as they are. r²SCAN+rVV10 in our DFT code (PAW, 480 eV, dipole correction) relaxed up to 6 Å on each side of the interface, and the same atoms of each slab alone, for up to three pairs of endings. The values are those of the pair with the highest work of separation less the cost of its two cuts, which is the potential's less what the bare slabs gain in DFT. Band edges are those of the unstrained bulk crystals in HSE06, plus any spin–orbit shift from r²SCAN in VASP, lined up by the atoms' potentials in each slab's middle, and followed to the interface along any field there.", "check_against_measurements": {"summary": "The barriers were compared with published measurements on 249 pairs, whatever face was measured and with a pair's two barriers related by its measured gap, and were 0.45 eV off for electrons and 0.53 for holes (root mean square), with the largest misses on wide gaps. Their differences between two substrates under one metal beat predicting none, though for electrons only narrowly without the gaps of over 5 eV, but those between two metals on one substrate didn't: they were 0.44 eV off against 0.38, though 70% of those measured at 0.2 eV or more had the right sign. The works were compared with those of 62 pairs, mostly from liquid drops on ceramics or glass and then raised by 28% (the median by which the solid metals' calculated surface energies exceed their liquids' measured surface tensions), and were 0.76 J/m² too high on average, most of all on nitrides, SiC and diamond, and their differences were worse than predicting none (1.04 against 0.54 J/m²). The dipole is unchecked. Where two metals' barriers were calculated to differ by 0.65 eV or more, the measured difference was typically a third of that, so a ranking of metals is the calculation's, and may not hold in real contacts. The 25 electron barriers that were calculated at 0.6 eV or less, with 1.5 eV or more for holes, were 0.5 eV too low on average. About a fifth of the library was added after this comparison: most of its magnets, ordered alloys and semimetals, every crystal of over 24 atoms, and those with Pr, Nd or a noble gas. Eleven electron barriers with those metals, seven of them Cr's, were then 0.77 eV off, or 0.43 without Cr on BN, which was 2.2 eV too low. Three more were stopped unfinished.", "properties": {"electron barrier": {"bar": "missed, with an error in a change of substrate of 0.63 eV, against a bar of 0.40 and 1.31 for predicting no change", "least_change_taken_as_resolved": "0.65 eV"}, "hole barrier": {"bar": "missed, with an error in a change of substrate of 0.80 eV, against a bar of 0.40 and 1.71 for predicting no change", "least_change_taken_as_resolved": "0.8 eV"}}, "failed": {"a barrier's change between two metals on one substrate": "an error of 0.44 eV, against a bar of 0.40 and 0.38 for predicting no change", "work of separation": "an error in a change of 1.04 J/m², against a bar of 0.45 and 0.54 for predicting no change"}}, "known_limit": "Against measurements of liquid metals on crystals with a gap, this method's works of separation did worse than predicting no change. They are those of ideal, clean faces, and can be many times the measured ones, above all on diamond, SiC and nitrides. Our DFT code often warns that a k-mesh, which is shifted off Γ, lacks the crystal's symmetry. For 107 bulk crystals with that warning, the HSE06 gaps were within 0.1 eV of VASP's. Its effect on the slabs is untested.", "warnings": ["Nothing tests how far the two crystals would react in time, or whether this interface could be grown. Other faces, endings or oxygen contents can give very different values."], "substrate": {"formula": "Cu2SiS3", "space_group": "Cc", "lattice_lengths_A": [6.284, 11.067, 6.266], "face": "(010)", "cells_in_the_ending": 1, "outer_planes_before_relaxing": "CuSiS₂, Cu₂S₂ at 1.9 Å", "on_the_relaxed_bare_face": "each element's outermost atom lies at a depth of 0.0 Å for S, 0.9 Å for Cu and 0.9 Å for Si", "hse06_gap_eV": 2.51, "r2scan_rvv10_gap_without_spin_orbit_coupling_eV": 1.66, "spin_orbit_coupling_included": true, "bare_ionisation_energy_eV": 6.07, "bare_electron_affinity_eV": 3.56}, "film": {"formula": "Pt", "space_group": "Fm-3m", "lattice_lengths_A": [3.935, 3.935, 3.935], "face": "(111)", "cells_in_the_ending": 1, "outer_planes_before_relaxing": "Pt, Pt at 2.3 Å", "note": "The lattice lengths are the unstrained crystal's, and the bare levels the strained film's.", "bare_work_function_eV": 5.82}, "fit": "11 cells of Pt(111) on 2 of Cu₂SiS₃(010), with [2-31] along [101], in 74.8 Å² and 162 atoms; the film is strained by +3.3% and −1.9% in the plane and −0.8% along its normal", "values": {"electron_barrier_eV": 1.42, "hole_barrier_eV": 1.09, "work_of_separation_J_per_m2": 2.12, "shortest_distance_across_A": 2.25, "interface_dipole_eV": 0.84}, "standard_errors": {}, "definitions": {"electron_barrier_eV": "The substrate's conduction edge less the Fermi level.", "hole_barrier_eV": "The Fermi level less the substrate's valence edge.", "work_of_separation_J_per_m2": "The energy to part the interface into two relaxed slabs, with the film still strained.", "shortest_distance_across_A": "The shortest distance between an atom of the substrate and one of the film.", "interface_dipole_eV": "How far joining raises the film's levels against the substrate's, from where a common vacuum level puts them."}, "search": ["the learned potential PET-MAD, with D3's dispersion, relaxed 32 placings, and has a work of separation of 2.14 J/m² for this one", "Cu₂SiS₃ ends, before relaxing and in one cell of its face, in CuSiS₂, Cu₂S₂ at 1.9 Å"], "other_endings": [], "bonding": "shortest distance across 2.25 Å (Pt–Si, the film's atom first); contacts within 1.17 times their covalent radii and 0.7 Å of both atoms' shortest: Pt–Si 5.4 per nm² at 2.25–2.46 Å, Pt–S 8.0 per nm² at 2.29–2.36 Å, Pt–Cu 5.4 per nm² at 2.52–2.75 Å", "structure": {"cell_A": [[4.291, 5.966, 0.0], [-8.242, 5.966, 0.0], [0.0, 0.0, 48.0]], "symbols": "S S Si Cu S Cu Cu S Cu Si S S S S Si Cu S Cu Cu S Cu Si S S S S Si Cu S Cu Cu S Cu Si S S S S Si Cu S Cu Cu S Cu Si S S S S Si Cu S Cu Cu S Cu Si S S S S Si Cu S Cu Cu S Cu Si S S S S Si Cu S Cu Cu S Cu Si S S S S Si Cu S Cu Cu S Cu Si S S Pt Pt Pt Pt Pt Pt Pt Pt Pt Pt Pt Pt Pt Pt Pt Pt Pt Pt Pt Pt Pt Pt Pt Pt Pt Pt Pt Pt Pt Pt Pt Pt Pt Pt Pt Pt Pt Pt Pt Pt Pt Pt Pt Pt Pt Pt Pt Pt Pt Pt Pt Pt Pt Pt Pt Pt Pt Pt Pt Pt Pt Pt Pt Pt Pt Pt", "substrate_atoms": 96, "positions_from_the_learned_potential_A": [[0.13, 2.33, 7.03], [2.09, 5.19, 7.16], [1.75, 3.28, 7.88], [-0.4, 0.33, 7.91], [-5.05, 8.29, 9.05], [-2.76, 8.93, 9.01], [-5.05, 5.96, 9.14], [-0.97, 5.27, 9.31], [-6.08, 8.96, 10.95], [-8.15, 6.1, 11.0], [0.01, 2.23, 11.04], [2.29, 5.31, 11.11], [-0.84, 5.3, 12.8], [-5.11, 8.2, 12.89], [-5.02, 6.11, 12.9], [-0.99, 2.99, 12.93], [2.13, 5.27, 14.6], [-1.99, 5.98, 14.67], [2.13, 3.0, 14.78], [-0.01, 2.29, 14.85], [-5.11, 5.97, 16.52], [-0.9, 3.12, 16.56], [-0.99, 5.22, 16.56], [-4.96, 8.28, 16.65], [0.14, 2.32, 18.33], [2.14, 5.22, 18.43], [2.23, 3.12, 18.43], [0.0, 0.01, 18.46], [-5.12, 8.26, 20.14], [-2.98, 8.96, 20.2], [-5.12, 5.98, 20.32], [-1.0, 5.27, 20.38], [2.15, 2.99, 22.06], [0.09, 0.14, 22.09], [-0.0, 2.23, 22.09], [2.29, 5.3, 22.19], [-0.88, 5.32, 23.9], [-5.05, 8.22, 23.96], [-5.01, 6.13, 23.98], [-0.98, 3.03, 23.98], [2.13, 5.18, 25.61], [-2.03, 6.03, 25.81], [-6.05, 8.83, 25.91], [0.05, 2.2, 25.78], [-5.35, 5.86, 27.63], [-0.91, 2.84, 27.56], [-0.89, 5.0, 27.44], [-5.55, 8.5, 28.08], [-1.85, 8.29, 7.03], [-4.17, 5.19, 7.16], [-4.51, 3.28, 7.88], [-2.37, 6.3, 7.91], [-3.07, 2.32, 9.05], [-0.79, 2.97, 9.01], [1.22, 5.96, 9.14], [-7.24, 5.27, 9.31], [-4.1, 2.99, 10.95], [-1.88, 6.1, 11.0], [-1.97, 8.19, 11.04], [-3.97, 5.31, 11.11], [-7.11, 5.3, 12.8], [1.16, 8.2, 12.89], [1.24, 6.11, 12.9], [-2.96, 8.96, 12.93], [-4.14, 5.27, 14.6], [-0.01, 0.01, 14.67], [-4.13, 3.0, 14.78], [-1.99, 8.26, 14.85], [1.16, 5.97, 16.52], [-2.88, 9.09, 16.56], [-2.97, 11.18, 16.56], [-2.99, 2.32, 16.65], [-1.83, 8.28, 18.33], [-4.12, 5.22, 18.43], [-4.04, 3.12, 18.43], [-1.97, 5.97, 18.46], [-3.15, 2.29, 20.14], [-1.0, 3.0, 20.2], [1.14, 5.98, 20.32], [-7.27, 5.27, 20.38], [-4.12, 2.99, 22.06], [-1.89, 6.11, 22.09], [-1.98, 8.2, 22.09], [-3.98, 5.3, 22.19], [-7.06, 5.26, 23.82], [1.19, 8.19, 23.91], [1.22, 6.09, 23.96], [-2.88, 8.93, 24.08], [-4.19, 5.35, 25.76], [4.22, 5.95, 25.54], [-4.18, 3.08, 25.68], [-1.97, 8.27, 26.04], [1.1, 6.06, 27.38], [-2.28, 9.11, 27.98], [-3.25, 11.07, 27.47], [-3.02, 2.36, 27.49], [-0.26, 6.26, 40.97], [-1.9, 6.09, 38.7], [1.42, 6.46, 36.48], [-0.2, 6.29, 34.26], [-1.82, 6.15, 32.02], [-1.22, 7.64, 29.63], [0.07, 3.54, 40.97], [-1.57, 3.38, 38.7], [1.75, 3.75, 36.48], [0.14, 3.59, 34.24], [-1.5, 3.43, 32.01], [-0.94, 4.98, 29.75], [-2.24, 1.92, 40.97], [0.41, 7.71, 38.7], [-0.56, 2.12, 36.48], [-2.16, 1.95, 34.24], [0.45, 7.76, 32.04], [-3.19, 3.26, 29.67], [-5.54, 8.43, 40.97], [1.07, 2.29, 38.7], [-3.86, 8.63, 36.48], [-5.46, 8.46, 34.25], [1.13, 2.34, 32.02], [1.7, 3.93, 29.62], [0.4, 0.83, 40.97], [3.05, 6.63, 38.7], [-6.17, 7.0, 36.48], [0.45, 0.87, 34.24], [3.17, 6.66, 31.95], [-0.51, 2.23, 29.68], [2.38, 5.17, 40.97], [0.74, 5.0, 38.7], [-4.18, 11.34, 36.48], [2.43, 5.21, 34.25], [0.83, 5.03, 31.96], [1.44, 6.56, 29.82], [-2.9, 7.34, 40.97], [-4.54, 7.17, 38.7], [-1.22, 7.54, 36.48], [-2.83, 7.38, 34.25], [-4.46, 7.22, 32.01], [-3.82, 8.66, 29.62], [-5.21, 5.71, 40.97], [-6.84, 5.54, 38.7], [-3.53, 5.92, 36.48], [-5.15, 5.74, 34.26], [-6.75, 5.61, 31.98], [-6.21, 7.04, 29.76], [-3.23, 10.05, 40.97], [-4.86, 9.88, 38.7], [-5.84, 4.29, 36.48], [-3.17, 10.09, 34.23], [-4.8, 9.94, 31.97], [-4.18, 11.42, 29.6], [-2.57, 4.63, 40.97], [-4.21, 4.46, 38.7], [-0.89, 4.83, 36.48], [-2.51, 4.66, 34.27], [-4.08, 4.49, 32.0], [-3.48, 5.98, 29.68], [-0.59, 8.97, 40.97], [-2.23, 8.8, 38.7], [-3.2, 3.2, 36.48], [-0.53, 9.0, 34.24], [-2.21, 8.86, 31.97], [-5.66, 4.37, 29.74]], "relaxed_positions_A": [[0.13, 2.33, 7.03], [2.09, 5.19, 7.16], [1.75, 3.28, 7.88], [-0.4, 0.33, 7.91], [-5.05, 8.29, 9.05], [-2.76, 8.93, 9.01], [-5.05, 5.96, 9.14], [-0.97, 5.27, 9.31], [-6.08, 8.96, 10.95], [-8.15, 6.1, 11.0], [0.01, 2.23, 11.04], [2.29, 5.31, 11.11], [-0.84, 5.3, 12.8], [-5.11, 8.2, 12.89], [-5.02, 6.11, 12.9], [-0.99, 2.99, 12.93], [2.13, 5.27, 14.6], [-1.99, 5.98, 14.67], [2.13, 3.0, 14.78], [-0.01, 2.29, 14.85], [-5.11, 5.97, 16.52], [-0.9, 3.12, 16.56], [-0.99, 5.22, 16.56], [-4.96, 8.28, 16.65], [0.14, 2.32, 18.33], [2.14, 5.22, 18.43], [2.23, 3.12, 18.43], [0.0, 0.01, 18.46], [-5.12, 8.26, 20.14], [-2.98, 8.96, 20.2], [-5.12, 5.98, 20.32], [-1.0, 5.27, 20.38], [2.15, 2.99, 22.06], [0.09, 0.14, 22.09], [-0.0, 2.23, 22.09], [2.29, 5.3, 22.19], [-0.87, 5.31, 23.89], [-5.08, 8.23, 23.98], [-5.01, 6.13, 23.98], [-0.98, 3.02, 23.99], [2.14, 5.2, 25.61], [-2.01, 6.03, 25.79], [-6.03, 8.84, 25.98], [0.08, 2.21, 25.8], [-5.25, 5.81, 27.69], [-0.9, 2.87, 27.57], [-0.86, 5.03, 27.43], [-5.51, 8.51, 28.14], [-1.85, 8.29, 7.03], [-4.17, 5.19, 7.16], [-4.51, 3.28, 7.88], [-2.37, 6.3, 7.91], [-3.07, 2.32, 9.05], [-0.79, 2.97, 9.01], [1.22, 5.96, 9.14], [-7.24, 5.27, 9.31], [-4.1, 2.99, 10.95], [-1.88, 6.1, 11.0], [-1.97, 8.19, 11.04], [-3.97, 5.31, 11.11], [-7.11, 5.3, 12.8], [1.16, 8.2, 12.89], [1.24, 6.11, 12.9], [-2.96, 8.96, 12.93], [-4.14, 5.27, 14.6], [-0.01, 0.01, 14.67], [-4.13, 3.0, 14.78], [-1.99, 8.26, 14.85], [1.16, 5.97, 16.52], [-2.88, 9.09, 16.56], [-2.97, 11.18, 16.56], [-2.99, 2.32, 16.65], [-1.83, 8.28, 18.33], [-4.12, 5.22, 18.43], [-4.04, 3.12, 18.43], [-1.97, 5.97, 18.46], [-3.15, 2.29, 20.14], [-1.0, 3.0, 20.2], [1.14, 5.98, 20.32], [-7.27, 5.27, 20.38], [-4.12, 2.99, 22.06], [-1.89, 6.11, 22.09], [-1.98, 8.2, 22.09], [-3.98, 5.3, 22.19], [-7.07, 5.27, 23.82], [1.18, 8.2, 23.93], [1.23, 6.09, 23.96], [-2.91, 8.95, 24.05], [-4.18, 5.34, 25.75], [4.26, 5.96, 25.59], [-4.23, 3.07, 25.67], [-2.02, 8.26, 26.02], [1.11, 6.16, 27.35], [-2.24, 9.07, 27.99], [-3.2, 11.06, 27.48], [-3.02, 2.43, 27.47], [-0.3, 6.26, 40.94], [-1.94, 6.09, 38.68], [1.38, 6.46, 36.45], [-0.24, 6.29, 34.24], [-1.85, 6.15, 32.02], [-1.19, 7.62, 29.67], [0.03, 3.55, 40.94], [-1.61, 3.38, 38.68], [1.71, 3.75, 36.45], [0.09, 3.59, 34.22], [-1.54, 3.42, 32.0], [-0.9, 4.97, 29.74], [-2.28, 1.92, 40.94], [0.37, 7.72, 38.68], [-0.6, 2.12, 36.45], [-2.21, 1.95, 34.22], [0.42, 7.74, 32.03], [-3.15, 3.24, 29.68], [-5.58, 8.43, 40.94], [1.03, 2.3, 38.68], [-3.9, 8.63, 36.45], [-5.51, 8.47, 34.24], [1.09, 2.33, 32.02], [1.72, 3.9, 29.68], [0.36, 0.84, 40.94], [3.01, 6.63, 38.68], [-6.21, 7.01, 36.45], [0.4, 0.87, 34.22], [3.13, 6.65, 31.95], [-0.51, 2.2, 29.68], [2.34, 5.18, 40.94], [0.7, 5.01, 38.68], [-4.22, 11.34, 36.45], [2.39, 5.21, 34.23], [0.8, 5.02, 31.98], [1.46, 6.54, 29.82], [-2.94, 7.35, 40.94], [-4.58, 7.18, 38.68], [-1.26, 7.55, 36.45], [-2.88, 7.38, 34.24], [-4.51, 7.21, 32.03], [-3.78, 8.66, 29.66], [-5.25, 5.72, 40.94], [-6.88, 5.55, 38.68], [-3.57, 5.92, 36.45], [-5.2, 5.74, 34.25], [-6.77, 5.6, 31.97], [-6.2, 7.02, 29.76], [-3.27, 10.06, 40.94], [-4.9, 9.89, 38.68], [-5.88, 4.29, 36.45], [-3.21, 10.1, 34.22], [-4.83, 9.93, 31.98], [-4.14, 11.4, 29.6], [-2.61, 4.63, 40.94], [-4.25, 4.46, 38.68], [-0.93, 4.84, 36.45], [-2.55, 4.66, 34.26], [-4.11, 4.49, 32.02], [-3.45, 5.99, 29.75], [-0.63, 8.97, 40.94], [-2.27, 8.8, 38.68], [-3.24, 3.21, 36.45], [-0.58, 9.0, 34.22], [-2.25, 8.85, 31.98], [-5.63, 4.34, 29.76]], "largest_force_eV_per_A": 0.015}, "run_times": ["structure search with the learned potential PET-MAD and D3 (162 atoms): 287 s on 16 vCPUs (AMD EPYC).", "r²SCAN+rVV10 potentials and edges of a bulk crystal in our DFT code (12 atoms): 11 s on 16 vCPUs (AMD EPYC).", "HSE06 band edges of a bulk crystal in our DFT code (12 atoms): 19 s on 16 vCPUs (AMD EPYC).", "r²SCAN+rVV10 relaxation of a slab in our DFT code, 3 runs (66 to 162 atoms): 55 to 533 s each on 16 vCPUs (AMD EPYC).", "r²SCAN+rVV10 single point of a slab in our DFT code, 3 runs (66 to 162 atoms): 85 to 561 s each on 16 vCPUs (AMD EPYC)."]}